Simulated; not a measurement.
{"series": "Adsorption of SiMe4 on hydroxylated HfO₂", "what_changes": "its form and face", "about": "These values are gathered from the members' own records, and the series may have further members that aren't given here. A pair of members is compared in the methods that have both. The methods disagree on it if two put it in opposite orders, each by more than any stated margin, and it's otherwise too close to tell if one is within that margin. Signs are counted likewise. A percentage is null where the mean size is within the margin. Agreement between methods doesn't show that they're right.", "quantities": [{"quantity": "adsorption energy, in eV", "methods_and_checks": ["Plane-wave PAW DFT, with one adsorbate in a periodic slab's cell. A learned potential proposed the poses, r²SCAN+rVV10 relaxed the best, and the other functionals took its lowest structure, which they relaxed again on metals and left as it was elsewhere, so another form may be lower in them. Each value is for the lowest structure found in which the adsorbate stays whole, counted from the clean slab and the free adsorbate, and is negative for binding. A member that reacted in every start, or in effect in its lowest structure, is missing. Reactions weren't searched for and no barrier was calculated, so a member with no remark on a lower product may be only metastable too. Members can also differ in their cell, as each one's coverage shows, and unlike surfaces in their slab's thickness and in how fully they're ended."], "members": [{"member": "hydroxylated monoclinic HfO₂(-111), with 2.3 terminal OH and 2.3 bridging OH per nm²", "note": "0.8 per nm²; C partly bonded to the surface's Hf at 3.02 Å; its class is unchecked against measurements", "r²SCAN+rVV10": -0.67, "rev-vdW-DF2": -0.5, "RPBE-D3": -0.57, "HSE06-D3": -0.77, "ωB97M-V": -0.71}, {"member": "hydroxylated monoclinic HfO₂(001), with 7.6 bridging OH per nm²", "note": "0.9 per nm²; no bond to the surface; its class is unchecked against measurements", "r²SCAN+rVV10": -0.53, "rev-vdW-DF2": -0.43, "RPBE-D3": -0.57, "HSE06-D3": -0.64, "ωB97M-V": -0.57}, {"member": "amorphous HfO₂ with 6.7 OH per nm²", "note": "0.8 per nm²; no bond to the surface, reaching below the outermost atoms; its class is unchecked against measurements", "r²SCAN+rVV10": -0.66, "rev-vdW-DF2": -0.54, "RPBE-D3": -0.75, "HSE06-D3": -0.85, "ωB97M-V": -0.72}], "agreement": {"margin": 0.05, "all methods": {"on_each_member's_sign": {"agree": 3, "disagree": 0}, "on_each_pair's_order": {"agree": 1, "disagree": 0, "too_close_to_tell": 2}}, "rev-vdW-DF2 against r²SCAN+rVV10": {"on_each_member's_sign": {"agree": 3, "disagree": 0}, "on_each_pair's_order": {"agree": 2, "disagree": 0, "too_close_to_tell": 1}, "mean_difference": 0.13, "mean_absolute_difference_as_percent_of_the_mean_size": 21.0, "mean_absolute_difference_in_changes_between_members_as_percent_of_their_mean_size": 50.0}, "RPBE-D3 against r²SCAN+rVV10": {"on_each_member's_sign": {"agree": 3, "disagree": 0}, "on_each_pair's_order": {"agree": 1, "disagree": 0, "too_close_to_tell": 2}, "mean_difference": -0.01, "mean_absolute_difference_as_percent_of_the_mean_size": 12.4, "mean_absolute_difference_in_changes_between_members_as_percent_of_their_mean_size": 135.7}, "HSE06-D3 against r²SCAN+rVV10": {"on_each_member's_sign": {"agree": 3, "disagree": 0}, "on_each_pair's_order": {"agree": 2, "disagree": 0, "too_close_to_tell": 1}, "mean_difference": -0.133, "mean_absolute_difference_as_percent_of_the_mean_size": 21.5, "mean_absolute_difference_in_changes_between_members_as_percent_of_their_mean_size": 64.3}, "ωB97M-V against r²SCAN+rVV10": {"on_each_member's_sign": {"agree": 3, "disagree": 0}, "on_each_pair's_order": {"agree": 2, "disagree": 0, "too_close_to_tell": 1}, "mean_difference": -0.0467, "mean_absolute_difference_as_percent_of_the_mean_size": 7.5, "mean_absolute_difference_in_changes_between_members_as_percent_of_their_mean_size": 14.3}}}]}